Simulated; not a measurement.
{"material": "P-3m1 Ti₂O(01-11) on P6₃cm GdInO₃(11-20)", "family": "metals on semiconductors and insulators", "design": {"substrate": "GdInO3", "film": "Ti2O", "fit": 1}, "method": "One abrupt interface between two stoichiometric slabs in vacuum, at 0 K, with the film strained to the substrate. Indices are on the axes of each space group's standard setting. Each crystal was relaxed beforehand in r²SCAN+rVV10 in VASP. The learned potential PET-MAD ranked its faces and endings, and with D3 chose the arrangement, and but for magnetic metals and some other magnets set the film's thinning and inner displacements and each slab's far face, which DFT holds as they are. r²SCAN+rVV10 in our DFT code (PAW, 480 eV, dipole correction) relaxed up to 6 Å on each side of the interface, and the same atoms of each slab alone, for up to three pairs of endings. The values are those of the pair with the highest work of separation less the cost of its two cuts, which is the potential's less what the bare slabs gain in DFT. Band edges are those of the unstrained bulk crystals in HSE06, plus any spin–orbit shift from r²SCAN in VASP, lined up by the atoms' potentials in each slab's middle, and followed to the interface along any field there.", "check_against_measurements": {"summary": "The barriers were compared with published measurements on 249 pairs, whatever face was measured and with a pair's two barriers related by its measured gap, and were 0.45 eV off for electrons and 0.53 for holes (root mean square), with the largest misses on wide gaps. Their differences between two substrates under one metal beat predicting none, though for electrons only narrowly without the gaps of over 5 eV, but those between two metals on one substrate didn't: they were 0.44 eV off against 0.38, though 70% of those measured at 0.2 eV or more had the right sign. The works were compared with those of 62 pairs, mostly from liquid drops on ceramics or glass and then raised by 28% (the median by which the solid metals' calculated surface energies exceed their liquids' measured surface tensions), and were 0.76 J/m² too high on average, most of all on nitrides, SiC and diamond, and their differences were worse than predicting none (1.04 against 0.54 J/m²). The dipole is unchecked. Where two metals' barriers were calculated to differ by 0.65 eV or more, the measured difference was typically a third of that, so a ranking of metals is the calculation's, and may not hold in real contacts. The 25 electron barriers that were calculated at 0.6 eV or less, with 1.5 eV or more for holes, were 0.5 eV too low on average. About a fifth of the library was added after this comparison: most of its magnets, ordered alloys and semimetals, every crystal of over 24 atoms, and those with Pr, Nd or a noble gas. Eleven electron barriers with those metals, seven of them Cr's, were then 0.77 eV off, or 0.43 without Cr on BN, which was 2.2 eV too low. Three more were stopped unfinished.", "properties": {"electron barrier": {"bar": "missed, with an error in a change of substrate of 0.63 eV, against a bar of 0.40 and 1.31 for predicting no change", "least_change_taken_as_resolved": "0.65 eV"}, "hole barrier": {"bar": "missed, with an error in a change of substrate of 0.80 eV, against a bar of 0.40 and 1.71 for predicting no change", "least_change_taken_as_resolved": "0.8 eV"}}, "failed": {"a barrier's change between two metals on one substrate": "an error of 0.44 eV, against a bar of 0.40 and 0.38 for predicting no change", "work of separation": "an error in a change of 1.04 J/m², against a bar of 0.45 and 0.54 for predicting no change"}}, "known_limit": "Against measurements of liquid metals on crystals with a gap, this method's works of separation did worse than predicting no change. They are those of ideal, clean faces, and can be many times the measured ones, above all on diamond, SiC and nitrides. Where our DFT code holds a lanthanide's 4f shell in the core, it uses pslibrary's PAW files with an added f projector. That projector was set by agreement with VASP, so a repeat in VASP isn't wholly independent.", "warnings": ["The 4f electrons of Gd are held in the core, as for a trivalent atom, by pslibrary's PAW files with an added f projector that was set by agreement with VASP.", "Only those faces of GdInO₃ that have small cells were tried, so it may have one of lower energy.", "Nothing tests how far the two crystals would react in time, or whether this interface could be grown. Other faces, endings or oxygen contents can give very different values."], "caution": "Some of these results are doubtful; see the notes after them.", "substrate": {"formula": "GdInO3", "space_group": "P6_3cm", "lattice_lengths_A": [6.323, 6.323, 12.297], "face": "(11-20)", "cells_in_the_ending": 1, "outer_planes_before_relaxing": "In₃O₅, O at 0.4 Å, Gd₆O₆ at 1.2 Å, In₃O₅ at 2.3 Å", "on_the_relaxed_bare_face": "each element's outermost atom lies at a depth of 0.0 Å for O, 0.3 Å for In and 1.2 Å for Gd", "hse06_gap_eV": 3.54, "r2scan_rvv10_gap_without_spin_orbit_coupling_eV": 2.57, "spin_orbit_coupling_included": true, "bare_ionisation_energy_eV": 6.81, "bare_electron_affinity_eV": 3.27}, "film": {"formula": "Ti2O", "space_group": "P-3m1", "lattice_lengths_A": [2.948, 2.948, 4.814], "face": "(01-11)", "cells_in_the_ending": 1, "outer_planes_before_relaxing": "Ti₂O, Ti₂O at 2.4 Å", "on_the_relaxed_bare_face": "each element's outermost atom lies at a depth of 0.0 Å for O and 0.1 Å for Ti", "note": "The lattice lengths are the unstrained crystal's, and the bare levels the strained film's.", "bare_work_function_eV": 3.56}, "fit": "8 cells of Ti₂O(01-11) on 1 of GdInO₃(11-20), with [01-1-2] along [1-100], in 134.7 Å² and 324 atoms; the film is strained by +4.3% and +0.5% in the plane and −0.8% along its normal", "values": {"electron_barrier_eV": 0.08, "hole_barrier_eV": 3.46, "work_of_separation_J_per_m2": 2.41, "shortest_distance_across_A": 1.91, "interface_dipole_eV": 0.21}, "standard_errors": {"electron_barrier_eV": 0.2, "hole_barrier_eV": 0.2, "interface_dipole_eV": 0.2}, "definitions": {"electron_barrier_eV": "The substrate's conduction edge less the Fermi level.", "hole_barrier_eV": "The Fermi level less the substrate's valence edge.", "work_of_separation_J_per_m2": "The energy to part the interface into two relaxed slabs, with the film still strained.", "shortest_distance_across_A": "The shortest distance between an atom of the substrate and one of the film.", "interface_dipole_eV": "How far joining raises the film's levels against the substrate's, from where a common vacuum level puts them.", "standard_errors": "Rough allowances for tied endings, a field in a slab, charge in r²SCAN's bands or a semimetal's gap on the k-mesh. They aren't statistical, and leave out the method's own error."}, "search": ["the learned potential PET-MAD, with D3's dispersion, relaxed 32 placings, and has a work of separation of 2.58 J/m² for this one", "GdInO₃ ends, before relaxing and in one cell of its face, in In₃O₅, O at 0.4 Å, Gd₆O₆ at 1.2 Å, In₃O₅ at 2.3 Å", "Ti₂O ends, before relaxing and in one cell of its face, in Ti₂O, Ti₂O at 2.4 Å", "the potential has no spin, and was given Y in place of Gd"], "other_endings": [], "bonding": "shortest distance across 1.91 Å (Ti–O, the film's atom first); contacts within 1.17 times their covalent radii and 0.7 Å of both atoms' shortest: Ti–O 11.9 per nm² at 1.91–2.25 Å, Ti–In 4.5 per nm² at 2.73–3.41 Å, O–Gd 0.7 per nm² at 2.94 Å", "structure": {"cell_A": [[10.952, 0.0, 0.0], [0.0, 12.297, 0.0], [0.0, 0.0, 44.8]], "symbols": "O O O In In In O O O Gd Gd Gd Gd Gd Gd O O O O O O O O O In In In O O O O O O In In In O O O Gd Gd Gd Gd Gd Gd O O O O O O O O O In In In O O O O O O In In In O O O Gd Gd Gd Gd Gd Gd O O O O O O O O O In In In O O O O O O In In In O O O Gd Gd Gd Gd Gd Gd O O O O O O O O O In In In O O O O O O In In In O O O Gd Gd Gd Gd Gd Gd O O O O O O O O O In In In O O O O O O In In In O O O Gd Gd Gd Gd Gd Gd O O O O O O O O O In In In O O O Ti O Ti Ti O Ti Ti O Ti Ti O Ti Ti O Ti Ti O Ti Ti O Ti Ti O Ti Ti O Ti Ti O Ti Ti O Ti Ti O Ti Ti O Ti Ti O Ti Ti O Ti Ti O Ti Ti O Ti Ti O Ti Ti O Ti Ti O Ti Ti O Ti Ti O Ti Ti O Ti Ti O Ti Ti O Ti Ti O Ti Ti O Ti Ti O Ti Ti O Ti Ti O Ti Ti O Ti Ti O Ti Ti O Ti Ti O Ti Ti O Ti Ti O Ti Ti O Ti Ti O Ti Ti O Ti Ti O Ti Ti O Ti Ti O Ti Ti O Ti Ti O Ti Ti O Ti Ti O Ti Ti O Ti Ti O Ti", "substrate_atoms": 180, "positions_from_the_learned_potential_A": [[0.0, 7.53, 6.82], [7.44, 11.44, 6.97], [3.52, 11.44, 6.97], [7.31, 9.43, 7.08], [3.65, 9.43, 7.08], [0.0, 9.55, 7.08], [7.19, 7.41, 7.01], [3.77, 7.41, 7.01], [0.0, 11.55, 7.11], [5.48, 12.14, 8.12], [5.48, 6.19, 8.04], [1.87, 0.41, 8.07], [9.17, 6.72, 8.07], [9.09, 0.41, 8.07], [1.79, 6.72, 8.07], [5.48, 3.89, 8.04], [5.48, 9.77, 8.11], [1.84, 2.77, 8.01], [9.14, 9.14, 8.11], [9.12, 2.77, 8.01], [1.82, 9.14, 8.11], [0.0, 5.42, 8.78], [3.88, 1.17, 8.93], [7.08, 1.17, 8.93], [0.0, 3.27, 8.88], [3.65, 3.32, 8.88], [7.31, 3.32, 8.88], [3.41, 5.46, 9.06], [7.54, 5.46, 9.06], [0.0, 1.11, 9.19], [5.48, 7.32, 9.93], [2.02, 11.57, 10.01], [8.94, 11.57, 10.01], [1.83, 9.49, 10.16], [9.12, 9.49, 10.16], [5.48, 9.43, 10.17], [1.65, 7.37, 10.19], [9.31, 7.37, 10.19], [5.48, 11.51, 10.3], [0.0, 0.02, 11.12], [0.0, 6.08, 11.11], [7.3, 0.5, 11.12], [3.64, 6.53, 11.11], [3.66, 0.5, 11.12], [7.32, 6.53, 11.11], [0.0, 3.68, 11.06], [0.0, 9.89, 11.12], [7.3, 3.0, 11.07], [3.65, 9.08, 11.12], [3.65, 3.0, 11.07], [7.31, 9.08, 11.12], [5.48, 5.39, 11.95], [9.28, 1.22, 12.05], [1.67, 1.22, 12.05], [5.48, 3.31, 12.14], [9.13, 3.31, 12.14], [1.83, 3.31, 12.14], [8.97, 5.39, 12.23], [1.98, 5.39, 12.23], [5.48, 1.22, 12.31], [10.95, 7.36, 13.02], [7.46, 11.54, 13.1], [3.49, 11.54, 13.1], [7.3, 9.46, 13.19], [3.65, 9.46, 13.19], [10.95, 9.46, 13.19], [7.15, 7.36, 13.28], [3.8, 7.36, 13.28], [10.95, 11.54, 13.38], [5.48, 12.27, 14.25], [5.48, 6.13, 14.25], [1.83, 0.43, 14.25], [9.13, 6.58, 14.25], [9.13, 0.43, 14.25], [1.83, 6.58, 14.25], [5.48, 3.69, 14.25], [5.48, 9.84, 14.25], [1.83, 2.97, 14.25], [9.13, 9.12, 14.25], [9.13, 2.97, 14.25], [1.83, 9.12, 14.25], [10.95, 5.39, 15.12], [3.8, 1.22, 15.21], [7.15, 1.22, 15.21], [10.95, 3.31, 15.3], [3.65, 3.31, 15.3], [7.3, 3.31, 15.3], [3.49, 5.39, 15.39], [7.46, 5.39, 15.39], [10.95, 1.22, 15.48], [5.48, 7.36, 16.18], [1.98, 11.54, 16.26], [8.97, 11.54, 16.26], [1.83, 9.46, 16.35], [9.13, 9.46, 16.35], [5.48, 9.46, 16.35], [1.67, 7.36, 16.44], [9.28, 7.36, 16.44], [5.48, 11.54, 16.54], [10.95, 12.27, 17.41], [10.95, 6.13, 17.41], [7.3, 0.43, 17.41], [3.65, 6.58, 17.41], [3.65, 0.43, 17.41], [7.3, 6.58, 17.41], [10.95, 3.69, 17.41], [10.95, 9.84, 17.41], [7.3, 2.97, 17.41], [3.65, 9.12, 17.41], [3.65, 2.97, 17.41], [7.3, 9.12, 17.41], [5.48, 5.39, 18.28], [9.28, 1.22, 18.37], [1.67, 1.22, 18.37], [5.48, 3.31, 18.46], [9.13, 3.31, 18.46], [1.83, 3.31, 18.46], [8.97, 5.39, 18.55], [1.98, 5.39, 18.55], [5.48, 1.22, 18.64], [10.95, 7.36, 19.34], [7.46, 11.54, 19.42], [3.49, 11.54, 19.42], [7.3, 9.46, 19.51], [3.65, 9.46, 19.51], [10.95, 9.46, 19.52], [7.15, 7.36, 19.6], [3.8, 7.36, 19.6], [0.02, 11.55, 19.71], [5.47, 12.23, 20.47], [5.48, 6.12, 20.5], [1.83, 0.44, 20.51], [9.14, 6.59, 20.46], [9.11, 0.41, 20.48], [1.83, 6.61, 20.48], [5.43, 3.7, 20.55], [5.49, 9.8, 20.66], [1.93, 2.94, 20.57], [9.12, 9.17, 20.58], [9.1, 2.93, 20.53], [1.82, 9.16, 20.62], [0.03, 5.42, 21.29], [3.83, 1.15, 21.56], [7.1, 1.13, 21.44], [0.03, 3.31, 21.38], [3.69, 3.35, 21.85], [7.26, 3.27, 21.52], [3.51, 5.51, 21.66], [7.5, 5.36, 21.74], [10.93, 1.18, 21.79], [5.58, 7.29, 22.55], [1.97, 11.57, 22.67], [8.87, 11.52, 22.52], [1.82, 9.44, 22.77], [9.12, 9.43, 22.72], [5.51, 9.4, 22.84], [1.64, 7.32, 22.74], [9.31, 7.33, 22.6], [5.45, 11.51, 22.87], [10.85, 12.11, 23.54], [0.01, 6.08, 23.5], [7.25, 0.37, 23.54], [3.62, 6.62, 23.52], [3.69, 0.35, 23.51], [7.45, 6.66, 23.55], [10.76, 3.8, 23.38], [10.9, 9.86, 23.73], [7.5, 2.68, 23.53], [3.65, 8.95, 23.74], [5.19, 1.47, 24.82], [7.4, 9.04, 24.07], [6.0, 6.72, 25.58], [9.21, 0.56, 24.96], [1.1, 0.15, 25.57], [5.63, 3.66, 24.36], [9.27, 2.99, 24.61], [1.72, 3.05, 24.2], [9.24, 6.26, 25.07], [2.1, 5.22, 24.54], [6.63, 11.32, 25.57], [0.14, 0.35, 37.89], [9.73, 1.88, 37.98], [2.75, 1.86, 37.61], [9.88, 1.87, 35.77], [2.87, 1.86, 35.58], [1.36, 0.3, 35.46], [3.25, 1.86, 33.53], [1.71, 0.32, 33.39], [0.16, 1.82, 33.24], [2.05, 0.35, 31.31], [0.52, 1.86, 31.17], [9.94, 0.29, 31.04], [0.86, 1.83, 29.09], [10.28, 0.3, 28.91], [3.28, 0.31, 28.77], [10.46, 0.39, 26.76], [9.07, 10.96, 26.75], [2.05, 1.75, 26.6], [5.62, 1.88, 37.89], [4.25, 3.41, 37.98], [8.23, 3.39, 37.61], [4.41, 3.41, 35.77], [8.35, 3.39, 35.58], [6.84, 1.84, 35.46], [8.73, 3.4, 33.53], [7.18, 1.86, 33.39], [5.64, 3.35, 33.24], [7.53, 1.88, 31.31], [5.97, 3.4, 31.17], [4.44, 1.85, 30.98], [6.27, 3.41, 29.1], [4.78, 1.87, 28.86], [8.71, 1.83, 28.97], [5.04, 1.86, 26.66], [3.58, 0.25, 26.65], [7.6, 3.4, 26.82], [0.14, 3.42, 37.89], [9.73, 4.95, 37.98], [2.75, 4.93, 37.61], [9.88, 4.94, 35.77], [2.87, 4.93, 35.58], [1.36, 3.38, 35.46], [3.25, 4.93, 33.53], [1.71, 3.39, 33.39], [0.16, 4.89, 33.24], [2.05, 3.42, 31.31], [0.52, 4.94, 31.16], [9.95, 3.39, 31.07], [0.87, 4.98, 29.08], [10.29, 3.4, 29.01], [3.22, 3.39, 28.73], [10.58, 3.4, 27.0], [9.0, 1.88, 27.07], [2.02, 4.97, 26.42], [5.62, 4.96, 37.89], [4.25, 6.49, 37.98], [8.23, 6.47, 37.61], [4.41, 6.48, 35.77], [8.35, 6.47, 35.58], [6.84, 4.91, 35.46], [8.73, 6.47, 33.53], [7.18, 4.93, 33.39], [5.64, 6.43, 33.24], [7.53, 4.96, 31.31], [5.98, 6.48, 31.15], [4.44, 4.93, 30.98], [6.32, 6.47, 29.07], [4.77, 4.93, 28.84], [8.71, 4.96, 28.97], [5.15, 5.12, 26.78], [3.51, 3.36, 26.7], [7.7, 6.37, 26.59], [0.14, 6.5, 37.89], [9.73, 8.03, 37.98], [2.75, 8.01, 37.61], [9.88, 8.02, 35.77], [2.87, 8.01, 35.58], [1.36, 6.45, 35.46], [3.25, 8.01, 33.53], [1.71, 6.47, 33.39], [0.16, 7.97, 33.24], [2.05, 6.5, 31.31], [0.51, 8.03, 31.15], [9.94, 6.49, 31.03], [0.85, 8.0, 29.06], [10.28, 6.49, 28.9], [3.26, 6.47, 28.73], [10.39, 6.47, 26.76], [9.01, 4.84, 27.05], [2.07, 8.07, 26.64], [5.62, 8.03, 37.89], [4.25, 9.56, 37.98], [8.23, 9.54, 37.61], [4.41, 9.56, 35.77], [8.35, 9.54, 35.58], [6.84, 7.99, 35.46], [8.73, 9.55, 33.53], [7.18, 8.0, 33.39], [5.64, 9.5, 33.24], [7.53, 8.03, 31.31], [5.99, 9.55, 31.13], [4.45, 8.0, 30.99], [6.35, 9.56, 29.01], [4.81, 8.05, 28.89], [8.7, 8.02, 28.75], [5.1, 7.98, 26.85], [3.48, 6.54, 26.59], [7.58, 9.61, 26.19], [0.14, 9.57, 37.89], [9.73, 11.1, 37.98], [2.75, 11.08, 37.61], [9.88, 11.09, 35.77], [2.87, 11.08, 35.58], [1.36, 9.53, 35.46], [3.25, 11.08, 33.53], [1.71, 9.54, 33.39], [0.16, 11.04, 33.24], [2.05, 9.57, 31.31], [0.51, 11.08, 31.15], [9.92, 9.54, 30.99], [0.86, 11.1, 29.05], [10.28, 9.55, 28.89], [3.27, 9.54, 28.81], [10.56, 9.51, 26.87], [8.99, 8.16, 26.72], [2.07, 11.07, 26.62], [5.62, 11.11, 37.89], [4.25, 0.34, 37.98], [8.23, 0.32, 37.61], [4.41, 0.33, 35.77], [8.35, 0.32, 35.58], [6.84, 11.06, 35.46], [8.73, 0.32, 33.53], [7.18, 11.08, 33.39], [5.64, 0.28, 33.24], [7.53, 11.11, 31.31], [5.98, 0.32, 31.15], [4.45, 11.08, 31.0], [6.31, 0.36, 29.04], [4.8, 11.08, 28.89], [8.72, 11.08, 28.78], [5.18, 11.05, 26.84], [3.54, 9.57, 26.73], [7.75, 0.29, 26.65]], "relaxed_positions_A": [[0.0, 7.53, 6.82], [7.44, 11.44, 6.97], [3.52, 11.44, 6.97], [7.31, 9.43, 7.08], [3.65, 9.43, 7.08], [0.0, 9.55, 7.08], [7.19, 7.41, 7.01], [3.77, 7.41, 7.01], [0.0, 11.55, 7.11], [5.48, 12.14, 8.12], [5.48, 6.19, 8.04], [1.87, 0.41, 8.07], [9.17, 6.72, 8.07], [9.09, 0.41, 8.07], [1.79, 6.72, 8.07], [5.48, 3.89, 8.04], [5.48, 9.77, 8.11], [1.84, 2.77, 8.01], [9.14, 9.14, 8.11], [9.12, 2.77, 8.01], [1.82, 9.14, 8.11], [0.0, 5.42, 8.78], [3.88, 1.17, 8.93], [7.08, 1.17, 8.93], [0.0, 3.27, 8.88], [3.65, 3.32, 8.88], [7.31, 3.32, 8.88], [3.41, 5.46, 9.06], [7.54, 5.46, 9.06], [0.0, 1.11, 9.19], [5.48, 7.32, 9.93], [2.02, 11.57, 10.01], [8.94, 11.57, 10.01], [1.83, 9.49, 10.16], [9.12, 9.49, 10.16], [5.48, 9.43, 10.17], [1.65, 7.37, 10.19], [9.31, 7.37, 10.19], [5.48, 11.51, 10.3], [0.0, 0.02, 11.12], [0.0, 6.08, 11.11], [7.3, 0.5, 11.12], [3.64, 6.53, 11.11], [3.66, 0.5, 11.12], [7.32, 6.53, 11.11], [0.0, 3.68, 11.06], [0.0, 9.89, 11.12], [7.3, 3.0, 11.07], [3.65, 9.08, 11.12], [3.65, 3.0, 11.07], [7.31, 9.08, 11.12], [5.48, 5.39, 11.95], [9.28, 1.22, 12.05], [1.67, 1.22, 12.05], [5.48, 3.31, 12.14], [9.13, 3.31, 12.14], [1.83, 3.31, 12.14], [8.97, 5.39, 12.23], [1.98, 5.39, 12.23], [5.48, 1.22, 12.31], [10.95, 7.36, 13.02], [7.46, 11.54, 13.1], [3.49, 11.54, 13.1], [7.3, 9.46, 13.19], [3.65, 9.46, 13.19], [10.95, 9.46, 13.19], [7.15, 7.36, 13.28], [3.8, 7.36, 13.28], [10.95, 11.54, 13.38], [5.48, 12.27, 14.25], [5.48, 6.13, 14.25], [1.83, 0.43, 14.25], [9.13, 6.58, 14.25], [9.13, 0.43, 14.25], [1.83, 6.58, 14.25], [5.48, 3.69, 14.25], [5.48, 9.84, 14.25], [1.83, 2.97, 14.25], [9.13, 9.12, 14.25], [9.13, 2.97, 14.25], [1.83, 9.12, 14.25], [10.95, 5.39, 15.12], [3.8, 1.22, 15.21], [7.15, 1.22, 15.21], [10.95, 3.31, 15.3], [3.65, 3.31, 15.3], [7.3, 3.31, 15.3], [3.49, 5.39, 15.39], [7.46, 5.39, 15.39], [10.95, 1.22, 15.48], [5.48, 7.36, 16.18], [1.98, 11.54, 16.26], [8.97, 11.54, 16.26], [1.83, 9.46, 16.35], [9.13, 9.46, 16.35], [5.48, 9.46, 16.35], [1.67, 7.36, 16.44], [9.28, 7.36, 16.44], [5.48, 11.54, 16.54], [10.95, 12.27, 17.41], [10.95, 6.13, 17.41], [7.3, 0.43, 17.41], [3.65, 6.58, 17.41], [3.65, 0.43, 17.41], [7.3, 6.58, 17.41], [10.95, 3.69, 17.41], [10.95, 9.84, 17.41], [7.3, 2.97, 17.41], [3.65, 9.12, 17.41], [3.65, 2.97, 17.41], [7.3, 9.12, 17.41], [5.48, 5.39, 18.28], [9.28, 1.22, 18.37], [1.67, 1.22, 18.37], [5.48, 3.31, 18.46], [9.13, 3.31, 18.46], [1.83, 3.31, 18.46], [8.97, 5.39, 18.55], [1.98, 5.39, 18.55], [5.48, 1.22, 18.64], [10.95, 7.36, 19.34], [7.46, 11.54, 19.42], [3.49, 11.54, 19.42], [7.3, 9.46, 19.51], [3.65, 9.46, 19.51], [10.95, 9.46, 19.52], [7.15, 7.36, 19.6], [3.8, 7.36, 19.6], [0.01, 11.54, 19.7], [5.47, 12.21, 20.53], [5.47, 6.11, 20.56], [1.83, 0.46, 20.56], [9.14, 6.6, 20.52], [9.1, 0.42, 20.53], [1.83, 6.62, 20.55], [5.41, 3.7, 20.55], [5.49, 9.79, 20.67], [1.93, 2.95, 20.57], [9.12, 9.15, 20.59], [9.1, 2.94, 20.53], [1.83, 9.14, 20.63], [0.03, 5.42, 21.35], [3.83, 1.12, 21.61], [7.1, 1.15, 21.47], [0.03, 3.32, 21.41], [3.71, 3.36, 21.95], [7.25, 3.28, 21.51], [3.52, 5.53, 21.73], [7.49, 5.36, 21.74], [10.91, 1.19, 21.81], [5.58, 7.32, 22.58], [1.95, 11.55, 22.65], [8.84, 11.52, 22.56], [1.8, 9.44, 22.8], [9.09, 9.43, 22.75], [5.52, 9.4, 22.89], [1.65, 7.33, 22.81], [9.29, 7.34, 22.67], [5.46, 11.49, 22.9], [10.84, 12.12, 23.6], [0.02, 6.07, 23.66], [7.23, 0.43, 23.65], [3.62, 6.65, 23.65], [3.67, 0.3, 23.59], [7.44, 6.6, 23.65], [10.73, 3.77, 23.42], [10.88, 9.87, 23.69], [7.5, 2.75, 23.52], [3.64, 9.02, 23.76], [5.14, 1.48, 24.85], [7.42, 9.06, 24.16], [6.01, 6.78, 25.65], [9.22, 0.58, 25.03], [1.15, 0.05, 25.64], [5.63, 3.62, 24.4], [9.23, 3.01, 24.67], [1.64, 3.02, 24.3], [9.17, 6.24, 25.15], [2.13, 5.14, 24.53], [6.65, 11.34, 25.66], [0.15, 0.34, 37.99], [9.73, 1.87, 38.08], [2.75, 1.85, 37.72], [9.89, 1.87, 35.87], [2.88, 1.85, 35.68], [1.37, 0.3, 35.56], [3.26, 1.86, 33.63], [1.71, 0.32, 33.49], [0.17, 1.81, 33.34], [2.06, 0.35, 31.41], [0.52, 1.84, 31.26], [9.94, 0.29, 31.11], [0.9, 1.82, 29.18], [10.3, 0.28, 28.98], [3.28, 0.3, 28.87], [10.52, 0.44, 26.84], [9.11, 10.99, 26.83], [2.05, 1.73, 26.67], [5.62, 1.88, 37.99], [4.25, 3.41, 38.08], [8.23, 3.39, 37.72], [4.41, 3.4, 35.87], [8.35, 3.39, 35.68], [6.84, 1.84, 35.56], [8.74, 3.4, 33.63], [7.19, 1.85, 33.49], [5.64, 3.35, 33.34], [7.53, 1.88, 31.41], [5.98, 3.39, 31.25], [4.44, 1.85, 31.07], [6.28, 3.4, 29.18], [4.79, 1.84, 28.94], [8.71, 1.83, 29.05], [5.12, 1.88, 26.71], [3.62, 0.22, 26.77], [7.59, 3.36, 26.87], [0.15, 3.42, 37.99], [9.73, 4.95, 38.08], [2.75, 4.93, 37.72], [9.89, 4.94, 35.87], [2.88, 4.93, 35.68], [1.37, 3.38, 35.56], [3.26, 4.93, 33.63], [1.71, 3.39, 33.49], [0.17, 4.89, 33.34], [2.06, 3.42, 31.41], [0.52, 4.94, 31.25], [9.95, 3.38, 31.15], [0.9, 4.98, 29.17], [10.31, 3.39, 29.1], [3.22, 3.4, 28.79], [10.62, 3.4, 27.05], [9.06, 1.89, 27.16], [2.02, 5.03, 26.44], [5.62, 4.96, 37.99], [4.25, 6.49, 38.08], [8.23, 6.47, 37.72], [4.41, 6.48, 35.87], [8.35, 6.47, 35.68], [6.84, 4.91, 35.56], [8.74, 6.47, 33.63], [7.19, 4.93, 33.49], [5.64, 6.43, 33.34], [7.53, 4.96, 31.41], [5.99, 6.46, 31.25], [4.44, 4.92, 31.07], [6.33, 6.46, 29.16], [4.78, 4.93, 28.92], [8.7, 4.92, 29.04], [5.21, 5.09, 26.81], [3.55, 3.33, 26.81], [7.71, 6.32, 26.67], [0.15, 6.49, 37.99], [9.73, 8.02, 38.08], [2.75, 8.0, 37.72], [9.89, 8.02, 35.87], [2.88, 8.0, 35.68], [1.37, 6.45, 35.56], [3.26, 8.01, 33.63], [1.71, 6.46, 33.49], [0.17, 7.96, 33.34], [2.06, 6.49, 31.41], [0.52, 8.01, 31.24], [9.94, 6.47, 31.1], [0.88, 7.99, 29.16], [10.28, 6.49, 28.99], [3.28, 6.47, 28.81], [10.4, 6.44, 26.85], [9.06, 4.82, 27.14], [2.08, 8.08, 26.74], [5.62, 8.03, 37.99], [4.25, 9.56, 38.08], [8.23, 9.54, 37.72], [4.41, 9.55, 35.87], [8.35, 9.54, 35.68], [6.84, 7.99, 35.56], [8.74, 9.54, 33.63], [7.19, 8.0, 33.49], [5.64, 9.5, 33.34], [7.53, 8.03, 31.41], [5.99, 9.54, 31.24], [4.46, 7.99, 31.09], [6.35, 9.55, 29.14], [4.8, 8.02, 29.01], [8.68, 8.01, 28.81], [5.14, 7.97, 26.95], [3.51, 6.55, 26.59], [7.65, 9.62, 26.19], [0.15, 9.57, 37.99], [9.73, 11.1, 38.08], [2.75, 11.08, 37.72], [9.89, 11.09, 35.87], [2.88, 11.08, 35.68], [1.37, 9.52, 35.56], [3.26, 11.08, 33.63], [1.71, 9.54, 33.49], [0.17, 11.04, 33.34], [2.06, 9.57, 31.41], [0.52, 11.06, 31.24], [9.93, 9.53, 31.08], [0.88, 11.09, 29.14], [10.27, 9.53, 28.97], [3.27, 9.53, 28.91], [10.57, 9.48, 26.96], [9.02, 8.14, 26.77], [2.1, 11.02, 26.69], [5.62, 11.1, 37.99], [4.25, 0.34, 38.08], [8.23, 0.32, 37.72], [4.41, 0.33, 35.87], [8.35, 0.32, 35.68], [6.84, 11.06, 35.56], [8.74, 0.32, 33.63], [7.19, 11.08, 33.49], [5.64, 0.28, 33.34], [7.53, 11.11, 31.41], [5.99, 0.32, 31.24], [4.46, 11.07, 31.09], [6.33, 0.36, 29.14], [4.79, 11.09, 28.99], [8.7, 11.04, 28.85], [5.23, 10.97, 26.95], [3.6, 9.56, 26.81], [7.75, 0.33, 26.72]], "largest_force_eV_per_A": 0.039}, "notes_on_the_results": {"warnings": ["The Fermi level has reached r²SCAN's own conduction band, whose carriers hold it back, so the barriers are less sure. The edges are read just behind the relaxed atoms.", "The joined cell has rearranged, moving an atom of O in GdInO₃ by 2.6 Å, and another search could end elsewhere.", "The crystals have begun to react or mix, and the values include that. These atoms have lost at least half of their shortest bonds to their own crystal, and are bonded to the other: 2 O of GdInO₃ (from In to Ti), 2 O of GdInO₃ (from Gd to Ti) and 2 In of GdInO₃ (from O to Ti)."]}, "run_times": ["structure search with the learned potential PET-MAD and D3 (324 atoms): 1,150 s on 16 vCPUs (AMD EPYC).", "r²SCAN+rVV10 potentials and edges of a bulk crystal in our DFT code (30 atoms): 11 s on 16 vCPUs (AMD EPYC).", "HSE06 band edges of a bulk crystal in our DFT code (30 atoms): 59 s on 60 vCPUs (AMD EPYC).", "r²SCAN+rVV10 relaxation of a slab in our DFT code, 2 runs (324 atoms): 1,401 to 5,037 s each on 60 vCPUs (AMD EPYC, Intel Xeon).", "r²SCAN+rVV10 single point of a slab in our DFT code (324 atoms): 2,120 s on 60 vCPUs (Intel Xeon).", "r²SCAN+rVV10 relaxation of a slab in our DFT code (180 atoms): 2,125 s on 16 vCPUs (AMD EPYC).", "r²SCAN+rVV10 single point of a slab in our DFT code (180 atoms): 1,238 s on 16 vCPUs (AMD EPYC).", "r²SCAN+rVV10 relaxation of a slab in our DFT code (144 atoms): 277 s on 16 vCPUs (Intel Xeon).", "r²SCAN+rVV10 single point of a slab in our DFT code (144 atoms): 265 s on 16 vCPUs (Intel Xeon)."]}